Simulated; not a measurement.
{"formula": "FrGaHP3O10", "space_group": "C2", "property": "relaxed structure and formation energy", "method": {"name": "r²SCAN", "program": "dft", "known_error": "On oxides and halides in our tests, it missed measured formation enthalpies by 0.07 eV per atom and volumes by 1% on average."}, "notes": ["A learned potential took the relaxation's first steps, and DFT finished it. No distortion of lower symmetry was looked for, except any that an order of spins or orbitals brings, so the crystal may be unstable against one.", "The values with spin–orbit coupling rest on a further run, with no atom moved. All the others leave it out.", "The hull is built from a list of measured and predicted phases of these elements, in the same method. Most of those were relaxed by a learned potential and then loosely by DFT, which in a few left the potential's cell as it was.", "A label such as P1 counts that element's sites, in the structure's order.", "Nearly all the compounds of Fr from which the hull is built are copies of like elements' compounds, so a missing competing phase is likelier than usual.", "Francium has no stable isotope, so this crystal is radioactive.", "The gap in r²SCAN is typically 20 to 30% too narrow, by our tests."], "values": {"formation_energy_eV_per_atom": -2.26, "energy_above_hull_meV_per_atom": 0, "band_gap_eV": 5.59, "gap_is_direct": false, "least_direct_gap_eV": 5.64, "density_g_per_cm3": 3.92, "volume_Å3_per_atom": 14.49, "magnetic_order": "none", "formation_energy_with_spin_orbit_eV_per_atom": -2.259, "band_gap_with_spin_orbit_eV": 5.58, "least_direct_gap_with_spin_orbit_eV": 5.63, "dimensions_of_bonding": 3, "is_polar": true, "nearest_neighbours_Å": {"H–O": 1.19, "P–O": 1.5, "Ga–O": 1.94, "Fr–O": 3.1}, "neighbours": {"Fr": "10 O at 3.10 to 3.64 Å [2 more O at 3.92 Å]", "Ga": "6 O (2 at 1.94, 2 at 1.96 and 2 at 1.99 Å) [GaO₆ octahedron, angles 83 to 93°]", "H": "2 O at 1.19 Å (178° apart)", "P1 and P2": "4 O at 1.50 to 1.64 Å", "O1, O4 and O5": "1 P at 1.50 to 1.52 Å, 1 Ga at 1.94 to 1.99 Å (P–O–Ga 131 to 150°) and 1 Fr at 3.27 to 3.48 Å", "O2": "1 H at 1.19 Å, 1 P at 1.52 Å and 1 Fr at 3.10 Å", "O3": "2 P at 1.59 and 1.64 Å (127° apart) and 1 Fr at 3.64 Å"}, "shortest_distances_of_other_pairs_Å": {"Fr–P": 3.83}, "lowest_mixture_of_other_formulas": [{"formula": "FrGa2P5O16", "space_group": "Pc", "share_of_atoms": 0.5, "formation_energy_eV_per_atom": -2.347, "structure_is_by_analogy": true}, {"formula": "Fr2GaH3P4O14", "space_group": "P2_1/c", "share_of_atoms": 0.5, "formation_energy_eV_per_atom": -2.158, "structure_is_by_analogy": true}], "energy_above_that_mixture_meV_per_atom": -7}, "structure": {"cell": {"a": 9.03, "b": 8.823, "c": 6.252, "beta": 111.48}, "sites": [["Fr", "2a", 0, 0, 0], ["Ga", "2b", 0, 0.6636, 0.5], ["H", "2b", 0, 0.2571, 0.5], ["P", "2a", 0, 0.5662, 0], ["P", "4c", 0.1817, 0.3839, 0.3916], ["O", "4c", 0.0511, 0.6577, 0.8371], ["O", "4c", 0.0579, 0.2599, 0.3562], ["O", "4c", 0.1435, 0.4574, 0.1362], ["O", "4c", 0.1501, 0.8286, 0.5381], ["O", "4c", 0.1664, 0.5112, 0.5451]], "relaxed_in": "r²SCAN", "before_relaxation": {"source": "a guess, made by putting other elements into another crystal's structure, with its cell estimated from like compounds, by learned potentials and a fit to DFT's volumes", "space_group": "C2", "cell": {"a": 9.107, "b": 8.795, "c": 6.255, "beta": 111.85}, "sites": [["Fr", "2a", 0, 0, 0], ["Ga", "2b", 0, 0.6659, 0.5], ["H", "2b", 0, 0.2566, 0.5], ["P", "2a", 0, 0.5693, 0], ["P", "4c", 0.1814, 0.3844, 0.3939], ["O", "4c", 0.0512, 0.6621, 0.8377], ["O", "4c", 0.0583, 0.2587, 0.3562], ["O", "4c", 0.1434, 0.46, 0.1379], ["O", "4c", 0.15, 0.8307, 0.5349], ["O", "4c", 0.1656, 0.5113, 0.5496]]}}, "notes_on_the_results": {"notes": ["Through its 6 O, Ga shares corners with 6 P. Through its 4 O, P1 shares corners with 2 Ga and 2 P (P–O–P 127°). Through its 4 O, P2 shares corners with 2 Ga and 1 P (P–O–P 127°). That count leaves out Fr.", "The formation energy is relative to bcc Fr (a calculated form, as the solid has never been made), α-Ga, H₂ molecules, black P (measured enthalpies usually start from red P or else from white P, which lies higher) and O₂ molecules.", "Another structure of this formula, one built by analogy with a form of CsGaHP₃O₁₀, in space group Pca2_1, lies 3 meV per atom below the crystal, which counts as a tie, and has nearly the same volume.", "The relaxed crystal is itself among the listed phases, one built by analogy with a form of CsGaHP₃O₁₀.", "No moments survive from a start with parallel spins.", "The band gap is indirect, from the zone-boundary point k = (0, 1, 0) to Γ. The least direct gap lies at Γ. Here k is in the reciprocal axes of the conventional cell."]}, "run_times": {"relaxation_and_ground_state": ["The learned potential PET-MAD, first guess at the structure, which DFT may not use (16 atoms): 12 s on 4 vCPUs (Intel Xeon).", "r²SCAN single point, 2 runs (16 atoms): 10 s (36 k-points) and 76 s (45 k-points, spin-polarised) on 4 vCPUs.", "r²SCAN single point (16 atoms, 175 k-points): 9 s on 16 vCPUs (AMD EPYC).", "r²SCAN relaxation (16 atoms, 45 k-points, 8 steps): 35 s on 16 vCPUs (AMD EPYC).", "r²SCAN single point with band energies (16 atoms, 45 k-points, bands at 107 k-points): 13 s on 16 vCPUs (AMD EPYC).", "r²SCAN single point with band energies (16 atoms, 45 k-points, bands at 19 k-points): 34 s on 4 vCPUs (Intel Xeon).", "r²SCAN+SOC single point with band energies (16 atoms, 36 k-points, bands at 11 k-points): 26 s on 16 vCPUs (AMD EPYC).", "Together these used 31 vCPU-minutes."]}}